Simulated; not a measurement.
{"formula": "Ba3In2Se6", "space_group": "C2/c", "property": "band gap", "method": {"name": "HSE06, without phonons or spin–orbit coupling, but for the values that name the coupling", "program": "dft", "known_error": "In our tests on 150 semiconductors to which it gave 1 to 4 eV, HSE06 missed the measured gap by 0.3 eV on average, and was up to about 1 eV too narrow in ionic ones."}, "notes": ["In our tests on 16 gaps under 4 eV, HSE06 with the coupling was 0.2 eV narrower than measured on average, and it can be 1 eV narrower in an ionic crystal."], "structure": {"cell": {"a": 9.678, "b": 15.28, "c": 9.442, "beta": 90.11}, "sites": [["Ba", "4e", 0, 0.0408, 0.25], ["Ba", "8f", 0.0881, 0.3614, 0.0064], ["In", "8f", 0.18, 0.1597, 0.5868], ["Se", "8f", 0.0781, 0.1382, 0.9531], ["Se", "8f", 0.1697, 0.462, 0.3181], ["Se", "8f", 0.2199, 0.3172, 0.6776]], "relaxed_in": "r²SCAN+rVV10", "starting_structure": "a guess, made by putting other elements into a known structure and scaling its cell"}, "values": {"band_gap_eV": 2.79, "gap_type": "direct", "valence_top_at": "Γ", "conduction_bottom_at": "Γ", "least_direct_gap_eV": 2.79, "band_gap_with_spin_orbit_eV": 2.7}, "ground_state": {"method": "r²SCAN+rVV10", "program": "dft", "energy_above_hull_meV_per_atom": 36, "band_gap_eV": 2.35, "magnetic_order": "none"}, "notes_on_the_results": {"notes": ["The gap with spin–orbit coupling is HSE06's, less the 0.09 eV that the coupling takes from the gap in r²SCAN on this structure."]}, "run_times": {"this_property": ["HSE06 single point with band energies (22 atoms, 3×3×3 k-mesh, bands at 6 k-points): 45 s on 32 vCPUs (AMD EPYC).", "r²SCAN single point (22 atoms, 16 k-points): 21 s on 4 vCPUs (AMD EPYC).", "r²SCAN single point (22 atoms, 63 k-points): 13 s on 16 vCPUs (AMD EPYC).", "r²SCAN single point with band energies (22 atoms, 16 k-points, bands at 51 k-points): 26 s on 16 vCPUs (AMD EPYC).", "r²SCAN single point with band energies (22 atoms, 16 k-points, bands at 5 k-points): 27 s on 4 vCPUs (AMD EPYC).", "r²SCAN+SOC single point with band energies (22 atoms, 16 k-points, with a search for the band edges over many further k-points): 37 s on 16 vCPUs (AMD EPYC).", "Together these used 47 vCPU-minutes.", "Of these, the runs added for a study of the band edges with spin–orbit coupling (methods run: r²SCAN, r²SCAN+SOC) used 23 vCPU-minutes.", "A calculation may also rest on runs that weren't added for it."]}}